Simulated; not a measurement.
{"series": "Ordered monolayers: R–SH → RS* + ½ H₂; bare Ru(10-10); 4.36 molecules per nm²", "what_changes": "the tail", "about": "These values are gathered from the members' own records, and the series may have further members that aren't given here. A pair of members is compared in the methods that have both. The methods disagree on it if two put it in opposite orders, each by more than any stated margin, and it's otherwise too close to tell if one is within that margin. Signs are counted likewise. A percentage is null where the mean size is within the margin. Agreement between methods doesn't show that they're right.", "quantities": [{"quantity": "the energy of the equation, per molecule, in eV", "methods_and_checks": ["Plane-wave PAW DFT in VASP 6.6.1, at 0 K with no vibrations. rev-vdW-DF2 relaxed the structures, and r²SCAN+rVV10, optB88-vdW and BEEF-vdW are single points on those. These calculations missed our marks against measured monolayers, as their changes of work function are off by 69 to 87%, mostly too negative, and their energies are unchecked. A second, harder search of 55 random layers found a packing over 0.1 eV lower for 3 of them, by up to 0.3 eV (16%). It moved their changes of work function, which depend strongly on the packing, by about 0.14 eV (12%) on average, and by up to 1.6 eV."], "members": [{"member": "R = butyl", "rev-vdW-DF2": -2.67, "r²SCAN+rVV10": -2.8, "optB88-vdW": -2.75, "BEEF-vdW": -2.23}, {"member": "R = phenyl", "note": "A ring has leant over, and binds the metal through its own carbons, so its values are unlike an upright layer's, which in BEEF-vdW is often the lower.", "rev-vdW-DF2": -2.62, "r²SCAN+rVV10": -2.8, "optB88-vdW": -2.5, "BEEF-vdW": -1.72}, {"member": "R = octyl", "rev-vdW-DF2": -3.0, "r²SCAN+rVV10": -3.14, "optB88-vdW": -3.22, "BEEF-vdW": -2.47}, {"member": "R = dodecyl", "rev-vdW-DF2": -3.35, "r²SCAN+rVV10": -3.49, "optB88-vdW": -3.72, "BEEF-vdW": -2.78}, {"member": "R = octadecyl", "rev-vdW-DF2": -3.9, "r²SCAN+rVV10": -4.05, "optB88-vdW": -4.48, "BEEF-vdW": -3.19}], "agreement": {"margin": 0.1, "all methods": {"on_each_member's_sign": {"agree": 5, "disagree": 0}, "on_each_pair's_order": {"agree": 9, "disagree": 0, "too_close_to_tell": 1}}, "r²SCAN+rVV10 against rev-vdW-DF2": {"on_each_member's_sign": {"agree": 5, "disagree": 0}, "on_each_pair's_order": {"agree": 9, "disagree": 0, "too_close_to_tell": 1}, "mean_difference": -0.148, "mean_absolute_difference_as_percent_of_the_mean_size": 4.8, "mean_absolute_difference_in_changes_between_members_as_percent_of_their_mean_size": 3.4}, "optB88-vdW against rev-vdW-DF2": {"on_each_member's_sign": {"agree": 5, "disagree": 0}, "on_each_pair's_order": {"agree": 9, "disagree": 0, "too_close_to_tell": 1}, "mean_difference": -0.226, "mean_absolute_difference_as_percent_of_the_mean_size": 8.8, "mean_absolute_difference_in_changes_between_members_as_percent_of_their_mean_size": 52.2}, "BEEF-vdW against rev-vdW-DF2": {"on_each_member's_sign": {"agree": 5, "disagree": 0}, "on_each_pair's_order": {"agree": 9, "disagree": 0, "too_close_to_tell": 1}, "mean_difference": 0.63, "mean_absolute_difference_as_percent_of_the_mean_size": 20.3, "mean_absolute_difference_in_changes_between_members_as_percent_of_their_mean_size": 34.0}}}, {"quantity": "the change of work function, in eV", "methods_and_checks": ["Plane-wave PAW DFT in VASP 6.6.1, at 0 K with no vibrations. rev-vdW-DF2 relaxed the structures, and r²SCAN+rVV10, optB88-vdW and BEEF-vdW are single points on those. These calculations missed our marks against measured monolayers, as their changes of work function are off by 69 to 87%, mostly too negative, and their energies are unchecked. A second, harder search of 55 random layers found a packing over 0.1 eV lower for 3 of them, by up to 0.3 eV (16%). It moved their changes of work function, which depend strongly on the packing, by about 0.14 eV (12%) on average, and by up to 1.6 eV."], "members": [{"member": "R = butyl", "rev-vdW-DF2": -1.11, "r²SCAN+rVV10": -1.01, "optB88-vdW": -1.07, "BEEF-vdW": -0.93}, {"member": "R = phenyl", "note": "A ring has leant over, and binds the metal through its own carbons, so its values are unlike an upright layer's, which in BEEF-vdW is often the lower.", "rev-vdW-DF2": -1.79, "r²SCAN+rVV10": -1.78, "optB88-vdW": -1.74, "BEEF-vdW": -1.6}, {"member": "R = octyl", "rev-vdW-DF2": -1.1, "r²SCAN+rVV10": -1.01, "optB88-vdW": -1.06, "BEEF-vdW": -0.92}, {"member": "R = dodecyl", "rev-vdW-DF2": -1.1, "r²SCAN+rVV10": -1.01, "optB88-vdW": -1.07, "BEEF-vdW": -0.92}, {"member": "R = octadecyl", "rev-vdW-DF2": -1.13, "r²SCAN+rVV10": -1.05, "optB88-vdW": -1.1, "BEEF-vdW": -0.96}], "agreement": {"margin": 0.3, "all methods": {"on_each_member's_sign": {"agree": 5, "disagree": 0}, "on_each_pair's_order": {"agree": 4, "disagree": 0, "too_close_to_tell": 6}}, "r²SCAN+rVV10 against rev-vdW-DF2": {"on_each_member's_sign": {"agree": 5, "disagree": 0}, "on_each_pair's_order": {"agree": 4, "disagree": 0, "too_close_to_tell": 6}, "mean_difference": 0.074, "mean_absolute_difference_as_percent_of_the_mean_size": 5.9, "mean_absolute_difference_in_changes_between_members_as_percent_of_their_mean_size": null}, "optB88-vdW against rev-vdW-DF2": {"on_each_member's_sign": {"agree": 5, "disagree": 0}, "on_each_pair's_order": {"agree": 4, "disagree": 0, "too_close_to_tell": 6}, "mean_difference": 0.038, "mean_absolute_difference_as_percent_of_the_mean_size": 3.0, "mean_absolute_difference_in_changes_between_members_as_percent_of_their_mean_size": null}, "BEEF-vdW against rev-vdW-DF2": {"on_each_member's_sign": {"agree": 5, "disagree": 0}, "on_each_pair's_order": {"agree": 4, "disagree": 0, "too_close_to_tell": 6}, "mean_difference": 0.18, "mean_absolute_difference_as_percent_of_the_mean_size": 14.4, "mean_absolute_difference_in_changes_between_members_as_percent_of_their_mean_size": null}}}]}